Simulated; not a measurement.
{"formula": "FrPaCl6", "space_group": "R-3m", "property": "orbital make-up of the electronic states", "method": {"name": "r²SCAN+rVV10, with Löwdin's projections of the states", "program": "our DFT code", "known_error": "In our tests on 61 crystals, our DFT code and VASP agreed within 0.05 eV on a centre and 1 point on a share nine times in ten, but another choice of orbitals often changes a share by 10 to 60% of itself, and typically moves a centre by 0.1 eV, or by 0.3 for an early metal's d and 0.7 for a metal's p."}, "notes": ["Our DFT code projects the states on free atoms' orbitals, made orthogonal by Löwdin's method, and our own script averages over energy, so counts and shares are approximate.", "A shell's centre is the mean energy of the middle 80% of its filled states, over all its element's atoms, and its marks are the means around their 10% and 90% points. Its count includes its share of the bonds, so a formally empty shell has one too.", "Energies are from the valence-band top, and states are counted down to −12 eV, or −17 for Pa 6d and Cl 3p. A shell may have gaps between its marks, so its centre is a mean and needn't be a level. Weight in a distant band can pull a mark far out, and the centre too.", "In reality the 5f states of Pa are much changed by spin–orbit coupling and by correlation, which are left out, so their figures are only a rough guide.", "The shares of the highest filled and the lowest empty state are means over any states that are degenerate with them. Those within 0.3 eV can differ, since a flatter band nearby can outweigh that state.", "The rest of the states lies in shells that aren't named, such as most elements' outer s, or in no orbital, as between the atoms. Most metals' empty p shells aren't projected on, so their neighbours' counts and shares take in part of that weight.", "The d shell of Pa is wide enough to take in part of the neighbours' states, so its weight in the filled states can be too high.", "The remaining notes are on the crystal's structure and ground state.", "Nearly all the compounds of Fr from which the hull is built are copies of like elements' compounds, so a missing competing phase is likelier than usual.", "Few compounds of Pa have been made, so a missing competing phase is likelier than usual.", "Where empty 5f levels set the gap, that in r²SCAN+rVV10 can be far narrower than a hybrid functional's, and we haven't tested it against measurement.", "With spin–orbit coupling a gap in r²SCAN+rVV10 is usually too narrow, so it needn't be nearer the real one than the gap without."], "values": {"filled_shells": {"Pa 6d": {"electrons_per_atom": 2.5, "centre_eV": null, "lower_mark_eV": null, "upper_mark_eV": -1.6}, "Pa 5f": {"electrons_per_atom": 1.6, "centre_eV": -1.02, "lower_mark_eV": -1.5, "upper_mark_eV": -0.6}, "Cl 3p": {"electrons_per_atom": 5.3, "centre_eV": -1.29, "lower_mark_eV": -2.5, "upper_mark_eV": -0.3}}, "shares_within_0.3_eV_of_the_valence_band_top_percent": {"Cl 3p": 98, "Pa 5f": 1, "the rest": 1}, "shares_within_0.3_eV_of_the_conduction_band_bottom_percent": {"Pa 5f": 97, "Cl 3p": 2, "the rest": 1}, "shares_of_the_highest_filled_state_percent": {"Cl 3p": 99, "the rest": 1}, "shares_of_the_lowest_empty_state_percent": {"Pa 5f": 100}}, "structure": {"cell": {"a": 7.066, "c": 19.348}, "sites": [["Fr", "3a", 0, 0, 0], ["Pa", "3b", 0, 0, 0.5], ["Cl", "18h", 0.1693, 0.8307, 0.4235]], "relaxed_in": "r²SCAN+rVV10", "starting_structure": "a guess, made by putting other elements into another crystal's structure, with its cell estimated from like compounds, by learned potentials and a fit to DFT's volumes"}, "ground_state": {"method": "r²SCAN+rVV10", "program": "our DFT code", "energy_above_hull_meV_per_atom": 0, "magnetic_order": "none"}, "notes_on_the_results": {"notes": ["Part of Pa 6d lies far down, among the s bands, which pull its lower mark down to −13.7 eV, and can pull its centre too, which comes out at −4.43 eV, so neither is given as a value."]}, "run_times": {"this_property": ["Our DFT code, r²SCAN+rVV10 single point with density of states (8 atoms, 5×5×5 k-mesh, 10×10×10 k-mesh for the density of states): 22 s on 16 vCPUs (Intel Xeon)."]}}